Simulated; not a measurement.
{"property": "structure and energy of a dislocation's core", "host": "GaSb", "host_structure": "zinc-blende", "dislocation": "30° Shockley partial", "burgers_vector": "1/6⟨112⟩, 2.50 Å long", "line": "⟨110⟩", "glide_plane": "{111}", "form": "glide set, with its core atoms paired along the line", "series": "The 30° Shockley partial by host and by form, and the dislocations of GaSb.", "cell": "A periodic cell of 288 atoms, 8.7 Å long along the line, has two straight dislocations of opposite sign, joined by a ribbon of intrinsic stacking fault. Each lies 21 Å from the nearest other, and the cell was strained to cancel its mean stress, except along the line. The two cores are chemically unlike, and can carry opposite charges, which shifts each one's electrostatic potential.", "method": "Plane-wave PAW DFT, at 0 K, with no vibrations or spin–orbit coupling. Every run has a cutoff of 330 eV (the middle of its fade, and below the program's default for many elements), with the DFT code's larger frozen core for Sb, and Gaussian smearing of 0.01 eV. r²SCAN relaxed the structures, at its own lattice. The values in HSE06 and a dielectric-dependent r²SCAN hybrid (6.4% exact exchange, which is 1/ε∞ in r²SCAN) are single points on those. Each supercell's energy follows the DFT code's search for lower electronic states, magnetic ones included. Forces are under 0.005 eV/Å on a 1×1×2 k-mesh that is shifted by a quarter step. The final energies and bands are on Γ-centred meshes, of 1×1×6 in r²SCAN, and 1×1×4 in HSE06 and the dielectric-dependent r²SCAN hybrid.", "search": "Classical potentials, fitted to other crystals of this sort or to this one, relaxed 693 starts from elasticity, some after heating. DFT relaxed 3 of their low or well-known forms. The learned potential PET-MAD then relaxed 320 random leaps from the lowest, and DFT relaxed 1 of its other forms. Only neutral, stoichiometric cells of this period were tried.", "definition": "Energies are for each Å of one dislocation, as the mean of the two. The excess is over the same atoms in the perfect crystal, and depends on this cell. The core's energy is that less the array's anisotropic elastic energy and the fault's, such that a lone dipole of width d along x has 2 E_core + 2 K ln(d/b) + γd. So it depends on the choice of b as the core's radius. The excess volume is the cell's over the crystal's for the same atoms, at the crystal's length along the line. Forms are compared by the core's energy, with r²SCAN's elastic and fault energies in every method.", "known_errors": "This kind of calculation missed its check against measurements. Only 4 of 11 HSE06 level depths were within a factor of 1.5 (median error 61%), and those of partials in CdTe, ZnSe and GaN, which charge each other in these cells, were 680–850% too deep. r²SCAN matched 9 of 11 imaged forms, no better than guessing, missing AlN's edge and GaN's mixed core. Two spacings in CdTe were 1% and 11% too wide. Energies and bond lengths are unchecked. For the lowest forms of 12 partials and Lomer dislocations, a cell with 1.8 times the atoms changed the core's energy by 0.005 eV/Å (2%) on average, and the array's HSE06 gap by 0.05 eV (5%). Split and metallic cores can change several times as much. In 19 random cases, twice as many leaps from another seed found a lower form twice, by up to 0.015 eV/Å (4%), and once missed the first search's, by 0.07 eV/Å (12%). In 58 tests of r²SCAN, PBEsol and RPBE on small cells, these settings gave forces within 0.5% of those at 600 eV with the default cores.", "excess_energy_eV_per_ang": {"r²SCAN": 0.316, "HSE06": 0.315, "dielectric-dependent r²SCAN hybrid": 0.326}, "agreement": "They span 0.011 eV/Å, or 3% of their mean size.", "in_r²SCAN": {"core_energy_eV_per_ang": 0.093, "elastic_energy_eV_per_ang": 0.196, "prefactor_K_eV_per_ang": 0.112, "fault_energy_mJ_per_m2": 41, "excess_volume_ang3_per_ang": 2.0, "crystal": {"lattice_ang": {"a": 6.134}, "stiffness_GPa": {"C11": 87, "C12": 37, "C44": 44}}}, "forms": {"energy_over_r²SCAN's_lowest_form_eV_per_ang": {"glide set, with its core atoms paired along the line": {"r²SCAN": 0.0, "HSE06": 0.0, "dielectric-dependent r²SCAN hybrid": 0.0}, "Ga core: glide set, with its core atoms paired along the line; Sb core: glide set, unreconstructed": {"r²SCAN": 0.044, "HSE06": 0.057, "dielectric-dependent r²SCAN hybrid": 0.049}, "Sb core: shuffle set, without the glide set's core column; Ga core: another bonding, which relaxed from the start 'shuffle set, without the glide set's core column'": {"r²SCAN": 0.288, "HSE06": 0.317, "dielectric-dependent r²SCAN hybrid": 0.304}}, "agreement": "No method puts another form more than 0.005 eV/Å below r²SCAN's lowest.", "caution": "Some of these results are doubtful; see the notes after them.", "notes_on_the_results": {"caution": ["The forms' two cores ended from 21 to 26 Å apart along x. The elastic term makes up for that only roughly: one 60° core of Si differed by 0.06 eV/Å (18%) between 17 and 21 Å."]}}, "Kohn_Sham_levels": {"about": "In eV above the perfect crystal's valence edge, as the potential at the atoms farthest from the cores places it, and at the mesh's k-points. Each lowest_empty_level includes any fall that r²SCAN finds on a mesh with 3×3 points across the line, which catches valleys away from Γ. They include the shifts from the array's strain and its fault. Where has_gap is false, bands overlap or are partly filled. bands has up to four filled and four empty ones that reach into the gap (in a magnetic cell each is one spin's), each as its lowest and highest level, its filling, and at its end nearest mid-gap its shares within 2.3 bonds of the Ga core and the Sb core (where an even spread gives 0.11).", "r²SCAN": {"crystal's_gap": 0.42, "highest_filled_level": 0.08, "lowest_empty_level": 0.36, "has_gap": true}, "HSE06": {"crystal's_gap": 0.78, "highest_filled_level": 0.1, "lowest_empty_level": 0.69, "has_gap": true, "bands": [[-0.26, 0.1, 1.0, 0.19, 0.08], [0.69, 1.07, 0.0, 0.11, 0.18]]}, "dielectric-dependent r²SCAN hybrid": {"crystal's_gap": 0.7, "highest_filled_level": 0.1, "lowest_empty_level": 0.61, "has_gap": true}}, "structure_in_r²SCAN": {"about": "z is along the line, and y normal to {111}. The atoms nearest to a core are given as element, x, y and z in Å from its middle, and Löwdin charge in e (less the cell's mean). Atoms count as bonded within 1.2 times the crystal's bond, and like ones that share no unlike neighbour within 1.22 times their covalent radii's sum and 1.4 bonds (1.5 if both lack a neighbour). A core is named after the element of most of its oddly bonded atoms.", "cell_ang": [[23.2, -21.28, 1.04], [22.0, 21.28, -0.92], [0.0, 0.0, 8.67]], "Ga core": {"period_ang": 8.67, "in_8.67_ang_of_line": {"rings_of_3_4_5_or_7_atoms": {"5": 3}, "atoms_without_their_four_usual_neighbours": {"Ga bonded to 1 Ga and 3 Sb": 2}}, "shortest_and_longest_bonds_ang": {"Ga–Sb": [2.61, 2.76], "Ga–Ga": [2.51, 2.51]}, "least_and_greatest_bond_angle_deg": [87, 130], "least_and_greatest_Voronoi_volume_percent_over_the_crystal's": [-5.2, 9.8], "electron's_potential_energy_around_it_over_the_far_atoms'_eV": 0.09, "atoms": ["Ga 0.03 0.61 2.54 -0.22", "Ga 0.12 0.61 5.05 -0.21", "Sb -2.03 -0.47 6.29 0.19", "Sb 2.15 -0.49 1.28 0.19", "Sb -2.26 -0.53 2.01 0.21", "Sb 2.40 -0.56 5.57 0.20", "Sb 0.09 3.10 5.95 0.22", "Sb 0.05 3.12 1.70 0.22", "Ga -3.38 0.38 8.43 -0.20", "Ga -3.50 0.31 4.19 -0.21", "Ga 3.50 0.39 7.82 -0.19", "Ga -1.89 -3.11 6.73 -0.20", "Ga 3.64 0.30 3.38 -0.20", "Ga -1.92 -3.15 2.41 -0.20", "Ga 1.99 -3.13 0.81 -0.19", "Ga 2.04 -3.17 5.12 -0.20", "Sb -0.53 -3.97 4.64 0.20", "Sb -0.55 -3.97 0.31 0.20", "Ga -1.14 3.91 8.17 -0.21", "Ga -1.15 4.08 3.86 -0.23", "Sb -3.57 3.00 4.03 0.22", "Ga 2.54 3.96 1.50 -0.22", "Sb -3.60 3.03 8.36 0.22", "Ga 2.56 3.97 5.79 -0.22", "Sb 3.76 2.99 3.61 0.21", "Sb 3.73 3.05 7.96 0.21"]}, "Sb core": {"period_ang": 8.67, "in_8.67_ang_of_line": {"rings_of_3_4_5_or_7_atoms": {"5": 3}, "atoms_without_their_four_usual_neighbours": {"Sb bonded to 3 Ga and 1 Sb": 2}}, "shortest_and_longest_bonds_ang": {"Ga–Sb": [2.61, 2.76], "Sb–Sb": [2.93, 2.93]}, "least_and_greatest_bond_angle_deg": [92, 123], "least_and_greatest_Voronoi_volume_percent_over_the_crystal's": [-4.3, 8.7], "electron's_potential_energy_around_it_over_the_far_atoms'_eV": -0.07, "atoms": ["Sb -0.11 -1.19 2.00 0.22", "Sb -0.18 -1.18 7.75 0.22", "Ga 2.09 -0.09 6.76 -0.21", "Ga 2.26 -0.07 2.26 -0.23", "Ga -2.36 -0.06 2.99 -0.21", "Ga -2.54 -0.03 7.50 -0.23", "Sb 1.85 2.51 6.19 0.20", "Sb 1.89 2.53 1.83 0.20", "Sb -2.04 2.56 3.53 0.20", "Sb -2.08 2.58 7.89 0.20", "Ga 0.52 3.37 3.92 -0.20", "Ga 0.50 3.38 8.27 -0.20", "Sb 3.32 -0.99 4.54 0.22", "Sb 3.54 -0.99 0.15 0.22", "Sb -3.56 -0.99 5.21 0.21", "Ga -0.17 -3.77 7.14 -0.23", "Ga -0.14 -3.78 2.62 -0.23", "Sb -3.83 -0.96 0.93 0.22", "Sb 1.05 -4.49 4.86 0.23", "Ga -3.34 3.47 5.69 -0.21", "Ga -3.35 3.48 1.38 -0.21", "Sb 1.15 -4.73 0.51 0.23"]}}, "run_times": ["r²SCAN relaxations of a clean dipole's atoms and cell, in the DFT code, 2 runs (288 atoms): 48 to 53 s each on one H200.", "r²SCAN band edges of a clean dipole, in the DFT code, 2 runs (288 atoms): 107 to 191 s each on 16 vCPUs (AMD EPYC).", "r²SCAN band edges of a clean dipole, in the DFT code (288 atoms): 53 s on one H200.", "r²SCAN single point of a clean dipole, with a search for lower electronic states, in the DFT code (288 atoms): 32 s on one H200.", "HSE06 single point of a clean dipole, with a search for lower electronic states, in the DFT code (288 atoms): 56 s on one H200.", "dielectric-dependent r²SCAN hybrid single point of a clean dipole, with a search for lower electronic states, in the DFT code (288 atoms): 75 s on one H100.", "r²SCAN relaxations of the stacking fault alone, in the DFT code (12 atoms): 112 s on 8 vCPUs (AMD EPYC).", "a search for other forms of the cores, with the learned potential PET-MAD, 2 runs (288 atoms): 383 to 471 s each on 16 vCPUs (AMD EPYC, Intel Xeon).", "r²SCAN single point of the perfect supercell, with a search for lower electronic states, in the DFT code (288 atoms): 39 s on one H100.", "HSE06 single point of the perfect supercell, with a search for lower electronic states, in the DFT code (288 atoms): 43 s on one H200.", "dielectric-dependent r²SCAN hybrid single point of the perfect supercell, with a search for lower electronic states, in the DFT code (288 atoms): 51 s on one H200."]}